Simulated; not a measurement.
{"material": "P-42₁c Pd₄S(100) on Cm AlGa₃N₄(010) [wurtzite (11-20)]", "family": "metals on semiconductors and insulators", "design": {"substrate": "AlGa3N4", "film": "Pd4S", "fit": 1}, "method": "One abrupt interface between two stoichiometric slabs in vacuum, at 0 K, with the film strained to the substrate. Indices are on the axes of each space group's standard setting. Each crystal was relaxed beforehand in r²SCAN+rVV10 in VASP. The learned potential PET-MAD ranked its faces and endings, and with D3 chose the arrangement, and but for magnetic metals and some other magnets set the film's thinning and inner displacements and each slab's far face, which DFT holds as they are. r²SCAN+rVV10 in our DFT code (PAW, 480 eV, dipole correction) relaxed up to 6 Å on each side of the interface, and the same atoms of each slab alone, for up to three pairs of endings. The values are those of the pair with the highest work of separation less the cost of its two cuts, which is the potential's less what the bare slabs gain in DFT. Band edges are those of the unstrained bulk crystals in HSE06, plus any spin–orbit shift from r²SCAN in VASP, lined up by the atoms' potentials in each slab's middle, and followed to the interface along any field there.", "check_against_measurements": {"summary": "The barriers were compared with published measurements on 249 pairs, whatever face was measured and with a pair's two barriers related by its measured gap, and were 0.45 eV off for electrons and 0.53 for holes (root mean square), with the largest misses on wide gaps. Their differences between two substrates under one metal beat predicting none, though for electrons only narrowly without the gaps of over 5 eV, but those between two metals on one substrate didn't: they were 0.44 eV off against 0.38, though 70% of those measured at 0.2 eV or more had the right sign. The works were compared with those of 62 pairs, mostly from liquid drops on ceramics or glass and then raised by 28% (the median by which the solid metals' calculated surface energies exceed their liquids' measured surface tensions), and were 0.76 J/m² too high on average, most of all on nitrides, SiC and diamond, and their differences were worse than predicting none (1.04 against 0.54 J/m²). The dipole is unchecked. Where two metals' barriers were calculated to differ by 0.65 eV or more, the measured difference was typically a third of that, so a ranking of metals is the calculation's, and may not hold in real contacts. The 25 electron barriers that were calculated at 0.6 eV or less, with 1.5 eV or more for holes, were 0.5 eV too low on average. About a fifth of the library was added after this comparison: most of its magnets, ordered alloys and semimetals, every crystal of over 24 atoms, and those with Pr, Nd or a noble gas. Eleven electron barriers with those metals, seven of them Cr's, were then 0.77 eV off, or 0.43 without Cr on BN, which was 2.2 eV too low. Three more were stopped unfinished.", "properties": {"electron barrier": {"bar": "missed, with an error in a change of substrate of 0.63 eV, against a bar of 0.40 and 1.31 for predicting no change", "least_change_taken_as_resolved": "0.65 eV"}, "hole barrier": {"bar": "missed, with an error in a change of substrate of 0.80 eV, against a bar of 0.40 and 1.71 for predicting no change", "least_change_taken_as_resolved": "0.8 eV"}}, "failed": {"a barrier's change between two metals on one substrate": "an error of 0.44 eV, against a bar of 0.40 and 0.38 for predicting no change", "work of separation": "an error in a change of 1.04 J/m², against a bar of 0.45 and 0.54 for predicting no change"}}, "known_limit": "Against measurements of liquid metals on crystals with a gap, this method's works of separation did worse than predicting no change. They are those of ideal, clean faces, and can be many times the measured ones, above all on diamond, SiC and nitrides. Our DFT code often warns that a k-mesh, which is shifted off Γ, lacks the crystal's symmetry. For 107 bulk crystals with that warning, the HSE06 gaps were within 0.1 eV of VASP's. Its effect on the slabs is untested.", "warnings": ["AlGa₃N₄ is a small ordered cell, which stands for a crystal whose mixed atoms are usually disordered. Its gap and band edges may differ from a random one's by a few tenths of an eV.", "Nothing tests how far the two crystals would react in time, or whether this interface could be grown. Other faces, endings or oxygen contents can give very different values."], "caution": "Some of these results are doubtful; see the notes after them.", "substrate": {"formula": "AlGa3N4", "space_group": "Cm", "lattice_lengths_A": [11.642, 3.161, 5.475], "face": "(010)", "cells_in_the_ending": 1, "outer_planes_before_relaxing": "AlGa₃N₄, AlGa₃N₄ at 1.6 Å", "on_the_relaxed_bare_face": "each element's outermost atom lies at a depth of 0.0 Å for N, 0.2 Å for Ga and 0.3 Å for Al", "hse06_gap_eV": 3.73, "r2scan_rvv10_gap_without_spin_orbit_coupling_eV": 2.87, "spin_orbit_coupling_included": true, "bare_ionisation_energy_eV": 6.68, "bare_electron_affinity_eV": 2.95}, "film": {"formula": "Pd4S", "space_group": "P-42_1c", "lattice_lengths_A": [5.136, 5.136, 5.599], "face": "(100)", "cells_in_the_ending": 1, "outer_planes_before_relaxing": "Pd, Pd₂ at 0.5 Å, Pd at 1.1 Å, S at 1.8 Å", "on_the_relaxed_bare_face": "each element's outermost atom lies at a depth of 0.0 Å for Pd and 1.5 Å for S", "note": "The lattice lengths are the unstrained crystal's, and the bare levels the strained film's.", "bare_work_function_eV": 4.81}, "fit": "2 cells of Pd₄S(100) on 1 of AlGa₃N₄(010), with [001] along [001], in 56.3 Å² and 146 atoms; the film is strained by +0.0% and −2.2% in the plane and +1.4% along its normal", "values": {"electron_barrier_eV": 2.13, "hole_barrier_eV": 1.6, "work_of_separation_J_per_m2": 2.49, "shortest_distance_across_A": 2.07, "interface_dipole_eV": -0.27}, "standard_errors": {}, "definitions": {"electron_barrier_eV": "The substrate's conduction edge less the Fermi level.", "hole_barrier_eV": "The Fermi level less the substrate's valence edge.", "work_of_separation_J_per_m2": "The energy to part the interface into two relaxed slabs, with the film still strained.", "shortest_distance_across_A": "The shortest distance between an atom of the substrate and one of the film.", "interface_dipole_eV": "How far joining raises the film's levels against the substrate's, from where a common vacuum level puts them."}, "search": ["the learned potential PET-MAD, with D3's dispersion, relaxed 64 placings of 2 pairs of endings, and has a work of separation of 2.46 J/m² for this one", "AlGa₃N₄ ends, before relaxing and in one cell of its face, in AlGa₃N₄, AlGa₃N₄ at 1.6 Å", "Pd₄S ends, before relaxing and in one cell of its face, in Pd, Pd₂ at 0.5 Å, Pd at 1.1 Å, S at 1.8 Å", "AlGa₃N₄'s indices are on its ordered cell's axes, and its (010) is the (11-20) face of its parent wurtzite"], "other_endings": ["in the same DFT with Pd₄S ending in S, Pd at 0.8 Å, Pd₂ at 1.3 Å, Pd at 1.8 Å, which ranks 0.89 J/m² behind: electron barrier 2.04 eV, hole barrier 1.69 eV, dipole +0.39 eV and work of separation 1.59 J/m², with a bare work function of 5.38 eV for Pd₄S and Pd–N nearest across (its joined cell's furthest atom, of Pd, moved 2.06 Å; less sure, for a rearranged joined cell, the start of a reaction or of mixing and a slab that may have changed form)"], "bonding": "shortest distance across 2.07 Å (Pd–N, the film's atom first); contacts within 1.17 times their covalent radii and 0.7 Å of both atoms' shortest: Pd–N 7.1 per nm² at 2.07–2.10 Å, Pd–Ga 5.3 per nm² at 2.44–2.58 Å, Pd–Al 1.8 per nm² at 2.44 Å", "structure": {"cell_A": [[5.475, 0.0, 0.0], [0.001, 10.274, 0.0], [0.0, 0.0, 44.8]], "symbols": "Ga Ga Ga Al N N N N Ga Ga Ga Al N N N N Ga Ga Ga Al N N N N Ga Ga Ga Al N N N N Ga Ga Ga Al N N N N Ga Ga Ga Al N N N N Ga Ga Ga Al N N N N Ga Ga Ga Al N N N N Ga Ga Ga Al N N N N Ga Ga Ga Al N N N N Ga Ga Ga Al N N N N Ga Ga Ga Al N N N N S Pd Pd Pd Pd S Pd Pd Pd Pd S Pd Pd Pd Pd S Pd Pd Pd Pd S Pd Pd Pd Pd S Pd Pd Pd Pd S Pd Pd Pd Pd S Pd Pd Pd Pd S Pd Pd Pd Pd S Pd Pd Pd Pd", "substrate_atoms": 96, "positions_from_the_learned_potential_A": [[2.54, 5.03, 7.06], [1.08, 2.45, 7.07], [2.56, 10.17, 7.06], [1.09, 7.61, 7.09], [2.76, 3.22, 6.92], [0.88, 0.65, 6.81], [2.71, 8.36, 6.87], [0.9, 5.85, 6.85], [5.45, 0.0, 8.38], [3.67, 7.72, 8.39], [5.46, 5.15, 8.38], [3.66, 2.59, 8.41], [0.04, 8.32, 8.44], [3.65, 5.78, 8.42], [5.44, 3.2, 8.43], [3.65, 0.69, 8.42], [2.73, 5.14, 10.03], [0.92, 2.58, 10.04], [2.74, 0.01, 10.04], [0.92, 7.72, 10.04], [2.78, 3.17, 10.02], [0.9, 0.63, 10.0], [2.71, 8.34, 10.01], [0.91, 5.81, 10.0], [5.48, 10.27, 11.59], [3.65, 7.72, 11.59], [0.01, 5.16, 11.59], [3.65, 2.59, 11.59], [0.04, 8.31, 11.59], [3.65, 5.77, 11.59], [5.44, 3.21, 11.59], [3.66, 0.69, 11.59], [2.74, 5.14, 13.17], [0.91, 2.58, 13.17], [2.75, 0.02, 13.17], [0.92, 7.72, 13.17], [2.78, 3.17, 13.17], [0.91, 0.64, 13.17], [2.7, 8.34, 13.17], [0.92, 5.83, 13.17], [5.48, 10.27, 14.75], [3.65, 7.72, 14.75], [0.01, 5.16, 14.75], [3.65, 2.59, 14.75], [0.04, 8.31, 14.75], [3.65, 5.77, 14.75], [5.44, 3.21, 14.75], [3.66, 0.69, 14.75], [2.74, 5.14, 16.34], [0.91, 2.58, 16.34], [2.75, 0.02, 16.34], [0.92, 7.72, 16.34], [2.78, 3.17, 16.34], [0.91, 0.64, 16.34], [2.7, 8.34, 16.34], [0.92, 5.83, 16.34], [5.48, 10.27, 17.92], [3.65, 7.72, 17.92], [0.01, 5.16, 17.92], [3.65, 2.59, 17.92], [0.04, 8.31, 17.92], [3.65, 5.77, 17.92], [5.44, 3.21, 17.92], [3.66, 0.69, 17.92], [2.73, 5.14, 19.49], [0.92, 2.58, 19.49], [2.74, 0.02, 19.49], [0.92, 7.72, 19.49], [2.78, 3.18, 19.49], [0.91, 0.64, 19.5], [2.7, 8.35, 19.49], [0.92, 5.82, 19.5], [5.47, 0.0, 21.08], [3.67, 7.72, 21.05], [0.0, 5.16, 21.08], [3.66, 2.59, 21.05], [0.04, 8.32, 21.06], [3.65, 5.78, 21.07], [5.45, 3.21, 21.06], [3.65, 0.69, 21.06], [2.72, 5.14, 22.65], [0.94, 2.59, 22.64], [2.73, 0.02, 22.64], [0.94, 7.72, 22.63], [2.77, 3.2, 22.62], [0.91, 0.65, 22.67], [2.7, 8.36, 22.62], [0.91, 5.84, 22.67], [5.44, 0.02, 24.24], [3.69, 7.74, 24.14], [5.46, 5.17, 24.25], [3.71, 2.58, 24.12], [0.02, 8.39, 24.1], [3.65, 5.82, 24.17], [5.45, 3.27, 24.14], [3.67, 0.73, 24.15], [1.24, 6.22, 37.99], [4.89, 5.02, 37.21], [2.16, 4.43, 36.89], [3.03, 7.0, 36.69], [0.28, 7.58, 36.4], [3.95, 8.8, 35.51], [0.47, 5.23, 34.74], [3.21, 5.52, 34.25], [2.11, 8.09, 34.12], [4.88, 7.73, 33.66], [1.32, 6.29, 32.88], [4.94, 4.91, 32.15], [2.2, 4.47, 31.7], [3.2, 7.04, 31.5], [0.43, 7.49, 31.1], [4.05, 8.9, 30.32], [0.47, 5.16, 29.56], [3.24, 5.48, 28.93], [2.16, 8.1, 28.99], [4.91, 7.76, 28.51], [1.33, 6.33, 27.76], [5.14, 5.09, 26.8], [2.54, 5.74, 25.93], [3.23, 8.36, 26.44], [0.57, 7.73, 26.01], [1.24, 1.08, 37.99], [4.89, 10.15, 37.21], [2.16, 9.57, 36.89], [3.03, 1.87, 36.69], [0.28, 2.45, 36.4], [3.95, 3.67, 35.51], [0.47, 0.1, 34.74], [3.21, 0.38, 34.25], [2.1, 2.96, 34.12], [4.88, 2.6, 33.66], [1.32, 1.15, 32.88], [4.94, 10.04, 32.15], [2.2, 9.61, 31.7], [3.2, 1.91, 31.5], [0.43, 2.36, 31.1], [4.05, 3.76, 30.32], [0.47, 0.03, 29.56], [3.25, 0.34, 28.92], [2.15, 2.96, 28.98], [4.9, 2.62, 28.5], [1.34, 1.19, 27.75], [5.15, 10.22, 26.79], [2.56, 0.62, 25.92], [3.23, 3.22, 26.41], [0.57, 2.59, 26.01]], "relaxed_positions_A": [[2.54, 5.03, 7.06], [1.08, 2.45, 7.07], [2.56, 10.17, 7.06], [1.09, 7.61, 7.09], [2.76, 3.22, 6.92], [0.88, 0.65, 6.81], [2.71, 8.36, 6.87], [0.9, 5.85, 6.85], [5.45, 0.0, 8.38], [3.67, 7.72, 8.39], [5.46, 5.15, 8.38], [3.66, 2.59, 8.41], [0.04, 8.32, 8.44], [3.65, 5.78, 8.42], [5.44, 3.2, 8.43], [3.65, 0.69, 8.42], [2.73, 5.14, 10.03], [0.92, 2.58, 10.04], [2.74, 0.01, 10.04], [0.92, 7.72, 10.04], [2.78, 3.17, 10.02], [0.9, 0.63, 10.0], [2.71, 8.34, 10.01], [0.91, 5.81, 10.0], [5.48, 10.27, 11.59], [3.65, 7.72, 11.59], [0.01, 5.16, 11.59], [3.65, 2.59, 11.59], [0.04, 8.31, 11.59], [3.65, 5.77, 11.59], [5.44, 3.21, 11.59], [3.66, 0.69, 11.59], [2.74, 5.14, 13.17], [0.91, 2.58, 13.17], [2.75, 0.02, 13.17], [0.92, 7.72, 13.17], [2.78, 3.17, 13.17], [0.91, 0.64, 13.17], [2.7, 8.34, 13.17], [0.92, 5.83, 13.17], [5.48, 10.27, 14.75], [3.65, 7.72, 14.75], [0.01, 5.16, 14.75], [3.65, 2.59, 14.75], [0.04, 8.31, 14.75], [3.65, 5.77, 14.75], [5.44, 3.21, 14.75], [3.66, 0.69, 14.75], [2.74, 5.14, 16.34], [0.91, 2.58, 16.34], [2.75, 0.02, 16.34], [0.92, 7.72, 16.34], [2.78, 3.17, 16.34], [0.91, 0.64, 16.34], [2.7, 8.34, 16.34], [0.92, 5.83, 16.34], [5.48, 10.27, 17.92], [3.65, 7.72, 17.92], [0.01, 5.16, 17.92], [3.65, 2.59, 17.92], [0.04, 8.31, 17.92], [3.65, 5.77, 17.92], [5.44, 3.21, 17.92], [3.66, 0.69, 17.92], [2.74, 5.14, 19.49], [0.92, 2.58, 19.49], [2.74, 0.02, 19.49], [0.92, 7.72, 19.49], [2.77, 3.18, 19.49], [0.91, 0.64, 19.5], [2.71, 8.34, 19.49], [0.92, 5.82, 19.5], [5.47, -0.0, 21.09], [3.66, 7.72, 21.06], [0.0, 5.16, 21.09], [3.66, 2.59, 21.05], [0.04, 8.32, 21.06], [3.65, 5.78, 21.07], [5.45, 3.21, 21.06], [3.66, 0.69, 21.07], [2.73, 5.14, 22.65], [0.94, 2.58, 22.64], [2.73, 0.02, 22.65], [0.93, 7.72, 22.63], [2.78, 3.2, 22.62], [0.91, 0.65, 22.68], [2.69, 8.36, 22.62], [0.92, 5.83, 22.68], [5.47, 0.03, 24.28], [3.67, 7.72, 24.15], [5.49, 5.19, 24.28], [3.7, 2.59, 24.13], [0.0, 8.4, 24.09], [3.66, 5.81, 24.18], [5.43, 3.28, 24.12], [3.67, 0.73, 24.15], [1.24, 6.21, 38.0], [4.89, 5.01, 37.23], [2.16, 4.43, 36.91], [3.03, 7.0, 36.7], [0.28, 7.58, 36.41], [3.95, 8.8, 35.53], [0.47, 5.23, 34.75], [3.22, 5.51, 34.26], [2.11, 8.09, 34.13], [4.89, 7.73, 33.67], [1.32, 6.28, 32.89], [4.94, 4.9, 32.16], [2.21, 4.47, 31.71], [3.2, 7.04, 31.52], [0.44, 7.5, 31.12], [4.06, 8.9, 30.32], [0.5, 5.17, 29.58], [3.24, 5.51, 28.99], [2.15, 8.1, 29.01], [4.92, 7.78, 28.51], [1.32, 6.36, 27.76], [5.15, 5.04, 26.84], [2.53, 5.72, 25.94], [3.16, 8.35, 26.45], [0.47, 7.68, 25.98], [1.24, 1.07, 38.0], [4.89, 10.15, 37.23], [2.16, 9.57, 36.91], [3.03, 1.86, 36.7], [0.28, 2.44, 36.41], [3.95, 3.66, 35.53], [0.47, 0.09, 34.75], [3.22, 0.37, 34.26], [2.11, 2.95, 34.13], [4.89, 2.59, 33.67], [1.32, 1.14, 32.89], [4.95, 10.04, 32.16], [2.21, 9.6, 31.71], [3.2, 1.9, 31.52], [0.44, 2.36, 31.12], [4.05, 3.76, 30.32], [0.5, 0.04, 29.58], [3.25, 0.37, 28.98], [2.15, 2.96, 29.0], [4.92, 2.64, 28.51], [1.33, 1.21, 27.75], [5.16, 10.17, 26.83], [2.54, 0.6, 25.92], [3.17, 3.21, 26.43], [0.46, 2.54, 25.99]], "largest_force_eV_per_A": 0.037}, "notes_on_the_results": {"warnings": ["The joined cell has rearranged, moving an atom of Pd in Pd₄S by 1.4 Å, and another search could end elsewhere."]}, "run_times": ["structure search with the learned potential PET-MAD and D3 (146 atoms): 674 s on 16 vCPUs (AMD EPYC).", "r²SCAN+rVV10 potentials and edges of a bulk crystal in our DFT code (8 atoms): 8 s on 16 vCPUs (Intel Xeon).", "HSE06 band edges of a bulk crystal in our DFT code (8 atoms): 14 s on 16 vCPUs (Intel Xeon).", "r²SCAN+rVV10 relaxation of a slab in our DFT code, 5 runs (50 to 146 atoms): 68 to 512 s each on 16 vCPUs (AMD EPYC, Intel Xeon).", "r²SCAN+rVV10 single point of a slab in our DFT code, 5 runs (50 to 146 atoms): 104 to 588 s each on 16 vCPUs (Intel Xeon)."]}